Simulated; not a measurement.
{"property": "how strain changes a point defect's energies", "host": "polar orthorhombic HfO2", "formula": "HfO2", "defect": "Sr on a site of Hf paired with an interstitial H", "symbol": "Sr_Hf–H_i", "method": "Plane-wave PAW DFT, in a supercell of 144 sites with one k-point away from Γ, Gaussian smearing of 0.01 eV and no symmetry, at 0 K and without vibrations, dispersion or spin–orbit coupling. Each charge starts from its own lowest site, structure and spin, which a search of many sites, rebonded shapes and random moves had found in r²SCAN and HSE06, without strain and with an older build. HSE06 relaxed the atoms to 0.005 eV/Å without strain, and to 0.01 at each strain of the series. DD-r²SCAN and r²SCAN each moved the atoms again, without strain. Each method has its own lattice and elastic constants, and its cutoff's middle is 510 eV in HSE06, 570 eV in DD-r²SCAN and 570 eV in r²SCAN. DD-r²SCAN is a dielectric-dependent global hybrid on r²SCAN, whose 21.2% of exact exchange is the inverse of r²SCAN's optical permittivity. Each relaxed cell was searched for lower electronic states. A strained one starts from the unstrained structure and magnetic order, so another form may come lower under strain. Dipoles come from the stress less the perfect supercell's, averaged over the defect's own symmetry. Charged formation energies have Kumagai and Oba's correction, with r²SCAN's static permittivity and its slope in the strain. Their dipoles take the band edge's own slope, in place of the program's estimated offset.", "known_error": "Against measurements, and as a share of their mean size, HSE06 missed the volumes of 12 dopants in Si, Ge, GaAs and diamond by 20% on average, the pressure shifts of 16 levels in Si, Ge, GaAs and InP by 19%, and the traceless dipoles of 6 defects in Si and diamond by 26%, with every clear sign right. Most of those levels' shifts are largely the band's own. No other host was checked, and so no oxide or nitride.", "definitions": "Strain and stress are positive in tension. The conventional cell's a lies along x and its b in the plane of x and y, and tensors are listed as xx, yy, zz, yz, xz and xy. The elastic dipole is minus the formation energy's slope in the strain, with the atoms' chemical potentials fixed. The relaxation volume is that energy's slope in the pressure, where 1 Å³ is 6.24 meV/GPa. It's the crystal's change of volume at a fixed number of sites. An atom's listed neighbours are only its nearest, and may leave out bonds that are over about a tenth longer. A charged defect's values depend on where its electrons go, and have the Fermi level tied to the valence band's top unless they name the conduction band. Where a strain splits either edge, dipoles and slopes take its mean, while the series takes the highest valence state and the lowest conduction one. Under biaxial strain the crystal is a film on the named plane with a free face, and under uniaxial stress a bar along the named direction with free sides, both by linear elasticity. The values hold only for the printed form and its copies under the host's symmetry. Any form on an unlike site or along an unlike bond wasn't strained, though it can lie close in energy and have slopes of the other sign.", "notes": ["By the search it can also take the charge +1 and +2, at which it wasn't strained."], "host_crystal": {"space_group": "Pca2_1", "a_b_c_Å": {"HSE06": [5.245, 5.034, 5.061], "DD-r²SCAN": [5.226, 5.017, 5.043], "r²SCAN": [5.246, 5.03, 5.059]}, "volume_per_atom_Å3": {"HSE06": 11.14, "DD-r²SCAN": 11.02, "r²SCAN": 11.12}, "bulk_modulus_GPa": {"HSE06": 222, "DD-r²SCAN": 235, "r²SCAN": 223}, "elastic_constants_in_HSE06_GPa": {"C11": 384, "C12": 146, "C13": 108, "C22": 425, "C23": 134, "C33": 416, "C44": 100, "C55": 93, "C66": 137}, "band_gap_eV": {"HSE06": 6.09, "DD-r²SCAN": 6.9, "r²SCAN": 4.94}, "gap_under_pressure_meV_per_GPa": {"HSE06": 8.8, "DD-r²SCAN": 11.3, "r²SCAN": 11.1}, "dipole_to_add_per_unit_charge_for_the_conduction_band_in_HSE06_eV": [-0.1, 2.9, 3.4, 0.0, 0.0, 0.0]}, "states": [{"charge": -1, "net_spin_μB": 0, "structure_in_HSE06": {"point_group_within_0.1_Å": "1", "in_words": "One Sr has 7 O at 2.24 to 2.49 Å and 1 H at 2.39 Å, and lies on a site of Hf, which in the perfect crystal has 7 neighbours at a mean 2.15 Å. One H lies between the sites, with 1 O at 0.97 Å. The host's other largest moves are O by 0.34 Å.", "nearest_atoms_Å": ["H 0.12 0.18 1.18", "Sr -0.12 -0.18 -1.17", "O -0.64 0.76 1.08", "O 1.33 -1.25 0.33", "O 0.80 1.74 -1.88", "O -2.06 0.89 -1.93", "O 1.55 -1.35 -2.43", "O -1.39 -1.74 -2.45", "O -1.48 -1.62 0.30"]}, "Bader_charges_and_volumes_in_HSE06": "Sr +1.58 e and 13.8 Å³; H +0.57 e and 1.6 Å³; the perfect host's Hf +2.78 e and 9.7 Å³; the perfect host's O -1.39 e and 11.9 Å³", "elastic_dipole_eV": {"HSE06": [16.6, 23.6, 22.7, -1.5, -1.1, 3.7], "DD-r²SCAN": [17.9, 24.7, 23.3, -1.6, -1.1, 3.7], "r²SCAN": [17.1, 23.7, 22.7, -1.5, -1.0, 3.6]}, "relaxation_volume_Å3": {"HSE06": 15.0, "DD-r²SCAN": 14.9, "r²SCAN": 15.1}, "relaxation_volume_with_the_Fermi_level_at_the_conduction_band_Å3": {"HSE06": 13.6, "DD-r²SCAN": 13.1, "r²SCAN": 13.3}, "slopes_of_the_formation_energy": {"meV_per_%_of_biaxial_strain": {"(0 0 1)": {"HSE06": -270, "DD-r²SCAN": -286, "r²SCAN": -273}}, "meV_per_%_of_strain_under_uniaxial_stress": {"[1 0 0]": {"HSE06": -60, "DD-r²SCAN": -63, "r²SCAN": -60}}}}, {"charge": -3, "net_spin_μB": 0, "structure_in_HSE06": {"point_group_within_0.1_Å": "1", "in_words": "One H lies between the sites, with 2 Hf at 2.01 to 2.04 Å, 4 O at 2.20 to 2.32 Å and 1 Sr at 2.40 Å. One Sr has 7 O at 2.33 to 2.50 Å and 1 H at 2.40 Å, and lies 0.19 Å from a site of Hf, which in the perfect crystal has 7 neighbours at a mean 2.15 Å. One O has 3 Hf at 2.03 to 2.22 Å, 1 H at 2.25 Å, 1 Sr at 2.34 Å and 2 O at 2.36 to 2.37 Å, and lies 0.84 Å from a site of O, which in the perfect crystal has 3 neighbours at a mean 2.10 Å. The host's other largest moves are O by 0.39 Å and O by 0.36 Å.", "nearest_atoms_Å": ["Sr -0.57 1.23 0.30", "O 0.75 -0.13 -1.07", "H -0.16 -1.08 0.74", "Hf -0.30 -1.33 2.74", "Hf -0.27 -1.31 -2.37", "Hf 1.82 -1.31 0.32", "O 0.83 -2.87 1.56", "Hf 2.19 1.20 -2.11", "O 1.48 -0.31 2.15", "O -1.95 -2.35 1.52", "O 0.89 2.48 1.63", "O 1.38 -0.22 -3.35", "O -2.54 0.28 -0.59", "O 2.92 0.38 -0.29", "O -1.25 0.38 2.46", "O -1.95 2.83 1.60", "O 1.04 2.56 -1.07", "O -1.84 2.87 -1.09"]}, "Bader_charges_and_volumes_in_HSE06": "H -0.58 e and 5.9 Å³; Sr +1.58 e and 13.8 Å³; O -1.38 e and 11.0 Å³", "elastic_dipole_eV": {"HSE06": [15.0, 26.0, 31.7, 6.1, 2.6, -0.1], "DD-r²SCAN": [16.6, 27.2, 33.2, 6.4, 2.7, 0.1], "r²SCAN": [15.7, 25.8, 32.2, 6.1, 2.7, 0.0]}, "relaxation_volume_Å3": {"HSE06": 17.3, "DD-r²SCAN": 17.4, "r²SCAN": 17.6}, "relaxation_volume_with_the_Fermi_level_at_the_conduction_band_Å3": {"HSE06": 13.0, "DD-r²SCAN": 12.0, "r²SCAN": 12.2}, "slopes_of_the_formation_energy": {"meV_per_%_of_biaxial_strain": {"(0 0 1)": {"HSE06": -224, "DD-r²SCAN": -238, "r²SCAN": -222}}, "meV_per_%_of_strain_under_uniaxial_stress": {"[1 0 0]": {"HSE06": -21, "DD-r²SCAN": -24, "r²SCAN": -24}}}}], "levels": [{"transition": "(-1/-3)", "above_the_valence_band_eV": {"DD-r²SCAN": 4.54, "r²SCAN": 3.29}, "growth_of_its_distance_from_the_valence_band_meV_per_GPa": {"HSE06": 7, "DD-r²SCAN": 8, "r²SCAN": 8}, "growth_of_its_distance_from_the_conduction_band_meV_per_GPa": {"HSE06": 2, "DD-r²SCAN": 3, "r²SCAN": 3}}], "agreement_of_the_methods": "Each of the defect's volumes and slopes has 3 methods. Of the 9 that aren't close to zero, they agree on every sign, and their range is a median 6% of the largest size. They agree on the order of the charges' volumes.", "series_in_HSE06": {"hydrostatic_pressure": {"volume_change_%": [-1.5, 0.0, 1.5], "pressure_GPa": [3.48, 0.0, -3.15], "band_gap_eV": [6.121, 6.085, 6.062], "charge_-1": {"change_in_formation_energy_meV": [316, 0, -305], "mean_distance_from_Sr_to_its_7_nearest_O_Å": [2.366, 2.38, 2.395], "mean_distance_from_H_to_its_1_nearest_O_Å": [0.967, 0.966, 0.966]}, "charge_-3": {"change_in_formation_energy_meV": [368, 0, -346], "mean_distance_from_H_to_its_2_nearest_Hf_Å": [2.02, 2.028, 2.034], "mean_distance_from_Sr_to_its_7_nearest_O_Å": [2.404, 2.419, 2.434]}, "(-1/-3)_above_the_valence_band_eV": [4.166, 4.119]}, "biaxial_strain_on_(0 0 1)": {"strain_%": [-2.0, -1.0, 0.0, 1.0, 2.0], "stress_GPa": [-10.51, -5.04, 0.0, 4.52, 8.34], "volume_change_per_unit_strain": 1.42, "band_gap_eV": [6.093, 6.098, 6.085, 6.081, 6.102], "rise_of_the_valence_top_beyond_its_mean_slope_meV": [17, -2, 0, -3, -18], "charge_-1": {"change_in_formation_energy_meV": [517, 271, 0, -266, -512], "mean_distance_from_Sr_to_its_7_nearest_O_Å": [2.354, 2.367, 2.38, 2.395, 2.41], "mean_distance_from_H_to_its_1_nearest_O_Å": [0.968, 0.967, 0.966, 0.966, 0.966]}, "charge_-3": {"change_in_formation_energy_meV": [358, 221, 0, -221, -418], "mean_distance_from_H_to_its_2_nearest_Hf_Å": [2.026, 2.027, 2.028, 2.028, 2.026], "mean_distance_from_Sr_to_its_7_nearest_O_Å": [2.395, 2.406, 2.419, 2.431, 2.445]}}, "uniaxial_stress_along_[1 0 0]": {"strain_%": [-1.0, 0.0, 1.0], "stress_GPa": [-3.36, 0.0, 3.11], "volume_change_per_unit_strain": 0.54, "band_gap_eV": [6.071, 6.085, 6.102], "charge_-1": {"change_in_formation_energy_meV": [60, 0, -58], "mean_distance_from_Sr_to_its_7_nearest_O_Å": [2.376, 2.38, 2.385], "mean_distance_from_H_to_its_1_nearest_O_Å": [0.966, 0.966, 0.967]}, "charge_-3": {"change_in_formation_energy_meV": [20, 0, -23], "mean_distance_from_H_to_its_2_nearest_Hf_Å": [2.023, 2.028, 2.033], "mean_distance_from_Sr_to_its_7_nearest_O_Å": [2.412, 2.419, 2.425]}}}, "run_times": ["HSE06 relaxation and search for lower states of the perfect supercell, in the DFT code (144 atoms): 43 s on one H200.", "HSE06 relaxation and search for lower states, in the DFT code, 2 runs (145 atoms): 41 to 49 s each on one H100.", "HSE06 relaxations and searches for lower states under strain of the perfect supercell, in the DFT code, 3 runs (144 atoms): 71 to 142 s each on one H200.", "HSE06 relaxations and searches for lower states under strain, in the DFT code, 2 runs (145 atoms): 280 to 290 s each on one H100.", "DD-r²SCAN relaxation and search for lower states of the perfect supercell, in the DFT code (144 atoms): 57 s on one H100.", "DD-r²SCAN relaxation and search for lower states, in the DFT code, 2 runs (145 atoms): 55 to 62 s each on one H100.", "r²SCAN relaxation and search for lower states of the perfect supercell, in the DFT code (144 atoms): 171 s on 16 vCPUs (AMD EPYC).", "r²SCAN relaxation and search for lower states, in the DFT code, 2 runs (145 atoms): 238 to 286 s each on 16 vCPUs (AMD EPYC 9755, Intel Xeon 6975P-C)."]}